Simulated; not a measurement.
{"formula": "BaNi5Si2", "space_group": "Immm", "property": "plasma frequency and Fermi velocity", "method": {"name": "r²SCAN", "program": "The DFT code and BoltzTraP2 26.3.1", "known_error": "In our tests on 28 metals, its plasma frequencies missed the measured ones by 13% in the median and were mostly too high, most of all in the magnets Fe and FeSn, at 1.7 and 2.6 times the measured."}, "notes": ["BoltzTraP2 interpolated the bands from 1976 irreducible k-points. The sums over the Fermi surface are at 300 K, without spin–orbit coupling. The plasma frequency is Drude's, unscreened. All electrons are taken to have one mean free path λ, which isn't calculated. Correlations that make electrons heavier are left out."], "values": {"plasma_frequency_eV": 3.44, "rms_fermi_velocity_1e5_m_per_s": 3.42, "resistivity_times_mean_free_path_1e-16_ohm_m2": 15.9, "lowest_plasma_frequency_eV": 2.8, "highest_plasma_frequency_eV": 4.18, "resistivity_times_mean_free_path_along_best_axis_1e-16_ohm_m2": 12.9, "resistivity_times_mean_free_path_along_worst_axis_1e-16_ohm_m2": 18.5}, "structure": {"cell": {"a": 3.688, "b": 6.575, "c": 9.887}, "sites": [["Ba", "2a", 0, 0, 0], ["Ni", "2d", 0.5, 0, 0.5], ["Ni", "8l", 0, 0.1853, 0.3312], ["Si", "4j", 0.5, 0, 0.273]], "relaxed_in": "r²SCAN", "starting_structure": "a guess, made by putting other elements into a known structure and scaling its cell"}, "ground_state": {"method": "r²SCAN", "program": "dft", "energy_above_hull_meV_per_atom": 136, "magnetic_order": "none"}, "notes_on_the_results": {"notes": ["The plasma frequency is 4.18 eV along b, 3.19 along a and 2.80 along c, with a root mean square of 3.44. On their own k-mesh, these sums have 0.58 states per eV and atom at the Fermi level.", "The resistivity times λ is 12.9 × 10⁻¹⁶ Ω m² along b, 17.4 along a and 18.5 along c, with a harmonic mean of 15.9."]}, "run_times": {"this_property": ["r²SCAN single point with band energies (8 atoms, 384 k-points, bands at 114 k-points): 19 s on 4 vCPUs (AMD EPYC).", "r²SCAN single point with band energies, 7 runs (8 atoms, 384 k-points): from 11 s (bands at 283 k-points) to 22 s (bands at 988 k-points) on 16 vCPUs (AMD EPYC), summing to 1.7 min.", "BoltzTraP2, band interpolation and Boltzmann transport, 4 runs (8 atoms, 6 bands): from 4 s (114 irreducible k-points) to 27 s (1,976 irreducible k-points) on 4 vCPUs (AMD EPYC), summing to 44 s.", "Together these used 31 vCPU-minutes."]}}